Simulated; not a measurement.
{"material": "amorphous Si₄₅Ta₃₃Al₂₂ oxide", "family": "silicate, aluminate and oxynitride glasses", "design": {"Al": 22, "Mg": 0, "Sr": 0, "La": 0, "Y": 0, "Sc": 0, "Ta": 33, "Ti": 0, "nitrogen": 0}, "nominal_atomic_percent": {"Si": 14.73, "Ta": 10.8, "Al": 7.2, "O": 67.27}, "method": "One small cell of this glass, which a learned potential quenched from the melt. r²SCAN in the DFT code relaxed the atoms without spin, in a cell whose volume the potential had set, and HSE06 was run on the result. A gap lies between a cell's highest filled and lowest empty levels at Γ, so tail and defect states count. The formation energy is from the elements' crystals and O₂ and N₂ molecules, with no correction. The quench is many orders of magnitude faster than any real melt's, and the glass has no hydrogen or pores, so a deposited film may be denser or lighter. This composition may crystallise or unmix when it is really melted.", "check_against_measurements": "None of these values has been checked against measurements.", "atoms_in_the_cell": {"Al": 6, "O": 53, "Si": 12, "Ta": 8}, "shows_crystalline_order": false, "formation_energy_ev_per_atom": -2.963, "r2scan_gap_ev": 3.585, "hse06_gap_ev": 4.743, "relaxation": {"converged": true, "steps": 8, "energy_change_ev": -0.161, "largest_force_left_ev_per_angstrom": 0.024}, "structure_from_the_learned_potential": {"cubic_cell_side_angstrom": 10.68, "positions_angstrom": {"Al": [[3.752, 2.701, 2.528], [9.015, 4.62, 2.415], [4.457, 5.347, 7.316], [1.772, 1.61, 9.079], [9.852, 2.25, 4.479], [4.816, 7.329, 1.976]], "O": [[2.139, 3.294, 2.374], [6.098, 6.818, 0.87], [4.701, 9.135, 2.237], [8.522, 1.177, 4.483], [2.62, 10.187, 5.527], [0.769, 1.142, 1.921], [5.854, 1.53, 9.085], [1.376, 9.496, 7.773], [1.157, 8.383, 0.418], [1.496, 5.883, 10.392], [3.464, 0.997, 3.216], [4.777, 1.818, 1.299], [4.964, 6.834, 8.025], [8.483, 7.913, 10.012], [7.375, 5.542, 9.595], [10.12, 5.527, 1.378], [5.057, 5.143, 5.716], [7.792, 7.747, 7.381], [6.095, 0.51, 3.931], [9.952, 4.98, 9.298], [6.756, 10.483, 1.086], [8.857, 5.256, 6.952], [4.028, 9.302, 7.646], [6.795, 0.987, 6.552], [0.119, 5.324, 5.222], [3.275, 7.878, 9.703], [2.948, 2.555, 9.985], [10.446, 7.312, 8.104], [2.742, 0.988, 7.775], [0.45, 2.595, 8.433], [8.549, 4.776, 4.107], [4.747, 3.931, 8.283], [9.804, 9.212, 6.425], [5.829, 8.882, 9.572], [7.483, 9.482, 5.281], [5.219, 6.504, 3.438], [7.878, 10.632, 8.809], [1.131, 9.562, 2.812], [2.933, 5.67, 4.24], [2.64, 5.338, 7.124], [5.402, 4.311, 0.207], [0.416, 3.393, 0.383], [3.211, 6.943, 1.442], [4.646, 3.819, 3.454], [0.704, 1.383, 4.61], [8.841, 7.163, 5.102], [9.812, 3.048, 6.043], [1.286, 7.742, 5.943], [10.1, 3.14, 2.859], [7.628, 4.604, 1.414], [1.148, 0.353, 10.133], [9.328, 10.015, 0.546], [8.153, 2.489, 8.294]], "Si": [[8.421, 8.428, 6.031], [7.122, 1.228, 8.119], [7.269, 0.409, 5.085], [4.587, 5.252, 4.193], [6.648, 5.377, 0.41], [0.37, 8.447, 7.128], [0.727, 2.765, 1.859], [2.745, 10.19, 7.192], [0.179, 4.997, 0.049], [2.308, 7.244, 0.171], [9.162, 5.588, 5.329], [4.556, 8.194, 8.748]], "Ta": [[4.732, 2.921, 9.808], [7.518, 9.527, 10.274], [1.797, 5.98, 5.642], [0.462, 10.089, 0.872], [5.316, 0.183, 2.267], [9.655, 3.475, 7.818], [1.875, 0.172, 3.921], [8.654, 6.609, 8.657]]}}, "structure_relaxed_by_dft": {"cubic_cell_side_angstrom": 10.68, "positions_angstrom": {"Al": [[3.76, 2.708, 2.499], [8.981, 4.654, 2.421], [4.476, 5.369, 7.287], [1.778, 1.622, 9.067], [9.866, 2.222, 4.448], [4.77, 7.34, 1.984]], "O": [[2.138, 3.281, 2.364], [6.028, 6.816, 0.863], [4.668, 9.166, 2.195], [8.576, 1.09, 4.418], [2.628, 10.163, 5.541], [0.72, 1.156, 1.906], [5.859, 1.528, 9.036], [1.418, 9.443, 7.806], [1.15, 8.426, 0.401], [1.467, 5.914, 10.396], [3.497, 0.996, 3.207], [4.788, 1.798, 1.275], [4.995, 6.833, 8.032], [8.482, 7.883, 10.033], [7.326, 5.573, 9.602], [10.078, 5.563, 1.377], [5.078, 5.13, 5.697], [7.808, 7.726, 7.397], [6.127, 0.48, 3.943], [9.922, 4.971, 9.315], [6.747, 10.446, 1.077], [8.8, 5.217, 6.968], [4.061, 9.302, 7.654], [6.9, 1.003, 6.537], [0.105, 5.234, 5.341], [3.291, 7.868, 9.716], [2.96, 2.568, 9.975], [10.431, 7.302, 8.092], [2.748, 0.962, 7.781], [0.475, 2.61, 8.382], [8.534, 4.827, 4.117], [4.737, 3.936, 8.257], [9.806, 9.248, 6.474], [5.845, 8.88, 9.572], [7.496, 9.449, 5.309], [5.209, 6.526, 3.44], [7.88, 10.603, 8.803], [1.177, 9.612, 2.808], [2.928, 5.672, 4.261], [2.659, 5.435, 7.106], [5.354, 4.307, 0.192], [0.409, 3.428, 0.395], [3.165, 6.951, 1.465], [4.657, 3.848, 3.397], [0.741, 1.413, 4.594], [8.92, 7.164, 5.15], [9.713, 2.952, 6.044], [1.248, 7.768, 5.901], [10.091, 3.171, 2.86], [7.575, 4.616, 1.436], [1.112, 0.381, 10.124], [9.318, 10.001, 0.545], [8.193, 2.468, 8.365]], "Si": [[8.459, 8.42, 6.066], [7.153, 1.222, 8.118], [7.32, 0.372, 5.071], [4.592, 5.256, 4.176], [6.598, 5.378, 0.42], [0.377, 8.444, 7.138], [0.719, 2.774, 1.855], [2.763, 10.162, 7.2], [0.161, 5.025, 0.069], [2.292, 7.266, 0.179], [9.163, 5.576, 5.365], [4.559, 8.183, 8.752]], "Ta": [[4.743, 2.926, 9.761], [7.521, 9.5, 10.275], [1.778, 6.005, 5.633], [0.454, 10.116, 0.876], [5.332, 0.186, 2.27], [9.657, 3.457, 7.796], [1.919, 0.192, 3.933], [8.652, 6.583, 8.673]]}}, "run_times": ["a learned potential's quench at 7 K/ps in LAMMPS, 4 melts to a run, 4 runs (400 to 401 atoms): 4,113 to 4,264 s each on 4 vCPUs (AMD EPYC).", "a learned potential's quench of 6 small cells in LAMMPS (79 atoms): 195 s on 4 vCPUs (AMD EPYC).", "r²SCAN relaxation, 6 runs (77 to 80 atoms): 37 to 75 s each on 16 vCPUs (AMD EPYC).", "r²SCAN single point, 6 runs (77 to 80 atoms): 9 to 37 s each on 16 vCPUs (AMD EPYC, Intel Xeon).", "HSE06 single point, 6 runs (77 to 80 atoms): 13 to 60 s each on 16 vCPUs (AMD EPYC, Intel Xeon)."]}